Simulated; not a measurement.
{"material": "Fd-3m ZnAl₂O₄(111) on Pnna BiNbO₄(010)", "family": "junctions of semiconductors and insulators", "design": {"substrate": "BiNbO4", "film": "ZnAl2O4", "fit": 1}, "method": "One abrupt interface between two stoichiometric slabs in vacuum, at 0 K, with the film strained to the substrate. Indices are on the axes of each space group's standard setting. Each crystal was relaxed beforehand in r²SCAN+rVV10 in VASP. The learned potential PET-MAD ranked its faces and endings, and with D3 chose the arrangement, and but for magnetic metals and some other magnets set the film's thinning and inner displacements and each slab's far face, which DFT holds as they are. r²SCAN+rVV10 in our DFT code (PAW, 480 eV, dipole correction) relaxed up to 6 Å on each side of the interface, and the same atoms of each slab alone, for up to three pairs of endings. The values are those of the pair with the highest work of separation less the cost of its two cuts, which is the potential's less what the bare slabs gain in DFT. That pair's bare film is then compared, by its shape, with a table, made once beforehand, of the substrates that this library's calculations relaxed for the same cut of its face. Here the most like of them lies clearly above the lowest in a cell that tiles this one, of those with no more paired anions. So the film is also started from that lowest slab, strained to fit, and relaxed and run in the same way as the search's. It ends 0.50 J/m² lower, so the work of separation, the film's bare levels and the dipole are that film's. The field that carries the film's band edges to the interface in the joined cell is still fitted with the search's own film. Band edges are those of the unstrained bulk crystals in HSE06, plus any spin–orbit shift, lined up by the atoms' potentials in each slab's middle, and followed to the interface along any field there. The spin–orbit shifts of BiNbO₄ are HSE06's own, on that build. They're how far the whole zone's edges move, against the mean potential, when the coupling is turned on. The spin–orbit shifts of ZnAl₂O₄ are from r²SCAN in VASP.", "check_against_measurements": {"summary": "The valence offsets were compared with published measurements on 103 pairs, whatever face was measured, and the conduction offsets on 40, many of them derived from measured gaps. They were 0.91 and 0.93 eV off (root mean square). Half of the valence offsets were within 0.38 eV, but 19 missed by over 1 eV, and the worst by 3.9 eV. Sorted afterwards, those with a face that is said to be made neutral by a partly filled plane, or with a warning of a field, did no better than predicting no change, and those with a gap of over 6 eV were about 1.2 eV off. The work and the dipole are unchecked. About a fifth of the library was added after this comparison: most of its magnets, ordered alloys and semimetals, every crystal of over 24 atoms, and those with Pr, Nd or a noble gas.", "properties": {"valence offset": {"bar": "missed, with a mean error in a change of 0.92 eV, against a bar of 0.35 and 1.76 for predicting no change", "least_change_taken_as_resolved": "0.95 eV"}, "conduction offset": {"bar": "missed, with a mean error in a change of 0.70 eV, against a bar of 0.35 and 1.42 for predicting no change", "least_change_taken_as_resolved": "0.95 eV"}}}, "known_limit": "Our DFT code often warns that a k-mesh, which is shifted off Γ, lacks the crystal's symmetry. For 107 bulk crystals with that warning, the HSE06 gaps were within 0.1 eV of VASP's. Its effect on the slabs is untested.", "warnings": ["Nothing tests how far the two crystals would react in time, or whether this interface could be grown. Other faces, endings or oxygen contents can give very different values."], "caution": "Some of these results are doubtful; see the notes after them.", "substrate": {"formula": "BiNbO4", "space_group": "Pnna", "lattice_lengths_A": [5.681, 11.672, 4.98], "face": "(010)", "cells_in_the_ending": 1, "outer_planes_before_relaxing": "Bi, O₂ at 1.2 Å, O₂ at 2.2 Å, Nb₂ at 2.9 Å (the cut goes through a plane of Bi₂, and leaves it partly filled, with Bi)", "on_the_relaxed_bare_face": "each element's outermost atom lies at a depth of 0.0 Å for Bi, 0.5 Å for O and 2.1 Å for Nb", "hse06_gap_eV": 4.03, "r2scan_rvv10_gap_without_spin_orbit_coupling_eV": 3.42, "spin_orbit_coupling_included": true, "bare_ionisation_energy_eV": 5.96, "bare_electron_affinity_eV": 1.93}, "film": {"formula": "ZnAl2O4", "space_group": "Fd-3m", "lattice_lengths_A": [8.061, 8.061, 8.061], "face": "(111)", "cells_in_the_ending": 2, "outer_planes_before_relaxing": "Al, Zn₂ at 0.6 Å, O₈ at 1.3 Å, Al₆ at 2.3 Å", "on_the_relaxed_bare_face": "each element's outermost atom lies at a depth of 0.0 Å for O, 1.1 Å for Zn and 1.3 Å for Al", "note": "The lattice lengths are the unstrained crystal's, and the bare levels the strained film's.", "hse06_gap_eV": 6.04, "r2scan_rvv10_gap_without_spin_orbit_coupling_eV": 4.76, "spin_orbit_coupling_included": true, "bare_ionisation_energy_eV": 8.6, "bare_electron_affinity_eV": 2.56}, "fit": "2 cells of ZnAl₂O₄(111) on 2 of BiNbO₄(010), with [1-10] along [100], in 56.6 Å² and 208 atoms; the film is strained by +0.9% and −0.3% in the plane and −0.1% along its normal", "values": {"valence_offset_eV": -0.19, "conduction_offset_eV": 1.83, "work_of_separation_J_per_m2": 1.95, "shortest_distance_across_A": 1.69, "interface_dipole_eV": 2.45, "alignment": "straddling (type I), with the lower conduction edge in BiNbO₄ and the higher valence edge in BiNbO₄"}, "standard_errors": {}, "definitions": {"valence_offset_eV": "The film's valence edge less the substrate's.", "conduction_offset_eV": "The film's conduction edge less the substrate's.", "work_of_separation_J_per_m2": "The energy to part the interface into two relaxed slabs, with the film still strained.", "shortest_distance_across_A": "The shortest distance between an atom of the substrate and one of the film.", "interface_dipole_eV": "How far joining raises the film's levels against the substrate's, from where a common vacuum level puts them."}, "search": ["the learned potential PET-MAD, with D3's dispersion, relaxed 32 placings, and has a work of separation of 2.46 J/m² for this one, against its own bare slabs", "BiNbO₄ ends, before relaxing and in one cell of its face, in Bi, O₂ at 1.2 Å, O₂ at 2.2 Å, Nb₂ at 2.9 Å (the cut goes through a plane of Bi₂, and leaves it partly filled, with Bi)", "ZnAl₂O₄(111) is made neutral by a partly filled outer plane, and ends, before relaxing and in 2 cells of its face, in Al, Zn₂ at 0.6 Å, O₈ at 1.3 Å, Al₆ at 2.3 Å"], "other_endings": [], "bonding": "shortest distance across 1.69 Å (Al–O, the film's atom first); contacts within 1.17 times their covalent radii and 0.7 Å of both atoms' shortest: Al–O 1.8 per nm² at 1.69 Å, Zn–O 3.5 per nm² at 1.95–2.02 Å, O–Bi 5.3 per nm² at 2.21–2.38 Å", "structure": {"cell_A": [[0.0, 5.681, 0.0], [-9.96, 0.0, 0.0], [0.0, 0.0, 56.0]], "symbols": "Bi O O O O Nb Nb O O O O Bi Bi O O O O Nb Nb O O O O Bi Bi O O O O Nb Nb O O O O Bi Bi O O O O Nb Nb O O O O Bi Bi O O O O Nb Nb O O O O Bi Bi O O O O Nb Nb O O O O Bi Bi O O O O Nb Nb O O O O Bi Bi O O O O Nb Nb O O O O Bi Al Zn Zn O O O O O O O O Al Al Al Al Al Al O O O O O O O O Zn Zn Al Al Zn Zn O O O O O O O O Al Al Al Al Al Al O O O O O O O O Zn Zn Al Al Zn Zn O O O O O O O O Al Al Al Al Al Al O O O O O O O O Zn Zn Al Al Zn Zn O O O O O O O O Al Al Al Al Al Al O O O O O O O O Zn Zn Al", "substrate_atoms": 96, "positions_from_the_learned_potential_A": [[-1.4, 4.16, 7.27], [-4.69, 5.04, 7.98], [-0.61, 2.34, 7.84], [-2.52, 0.7, 9.04], [-2.39, 3.71, 9.06], [-1.27, 1.89, 9.61], [-3.86, 4.85, 9.72], [-5.0, 0.7, 10.39], [-9.89, 3.49, 10.36], [-2.94, 5.19, 11.48], [-2.09, 2.36, 11.38], [-1.37, 4.26, 12.57], [-3.61, 1.42, 12.57], [-2.07, 0.47, 13.73], [-2.91, 3.31, 13.73], [-0.02, 4.88, 14.82], [-4.96, 2.04, 14.82], [-3.73, 3.7, 15.49], [-1.24, 0.86, 15.49], [-2.47, 4.88, 16.16], [-2.51, 2.04, 16.16], [-0.42, 0.47, 17.26], [-4.56, 3.31, 17.26], [-1.12, 4.26, 18.41], [-3.86, 1.42, 18.41], [-4.56, 5.21, 19.56], [-0.42, 2.37, 19.56], [-2.51, 0.8, 20.66], [-2.47, 3.64, 20.66], [-1.24, 1.98, 21.33], [-3.73, 4.82, 21.33], [-4.96, 0.8, 22.0], [-0.02, 3.64, 22.0], [-2.91, 5.21, 23.09], [-2.07, 2.37, 23.09], [-1.37, 4.26, 24.25], [-3.61, 1.42, 24.25], [-1.96, 0.54, 25.3], [-2.99, 3.39, 25.37], [-0.21, 4.61, 26.56], [-4.83, 1.85, 26.57], [-3.82, 3.57, 27.13], [-1.03, 0.62, 27.03], [-2.77, 5.05, 27.69], [-2.34, 2.04, 27.62], [-0.81, 0.37, 28.99], [-4.22, 3.17, 29.02], [-3.04, 0.9, 29.29], [-6.38, 4.16, 7.27], [-9.67, 5.04, 7.98], [-5.59, 2.34, 7.84], [-7.5, 0.7, 9.04], [-7.37, 3.71, 9.06], [-6.25, 1.89, 9.61], [-8.84, 4.85, 9.72], [-0.02, 0.7, 10.39], [-4.91, 3.49, 10.36], [-7.92, 5.19, 11.48], [-7.07, 2.36, 11.38], [-6.35, 4.26, 12.57], [-8.59, 1.42, 12.57], [-7.05, 0.47, 13.73], [-7.89, 3.31, 13.73], [-5.0, 4.88, 14.82], [-9.93, 2.04, 14.82], [-8.71, 3.7, 15.49], [-6.22, 0.86, 15.49], [-7.44, 4.88, 16.16], [-7.49, 2.04, 16.16], [-5.4, 0.47, 17.26], [-9.54, 3.31, 17.26], [-6.1, 4.26, 18.41], [-8.84, 1.42, 18.41], [-9.54, 5.21, 19.56], [-5.4, 2.37, 19.56], [-7.49, 0.8, 20.66], [-7.44, 3.64, 20.66], [-6.22, 1.98, 21.33], [-8.71, 4.82, 21.33], [-9.93, 0.8, 22.0], [-5.0, 3.64, 22.0], [-7.89, 5.21, 23.09], [-7.05, 2.37, 23.09], [-6.35, 4.26, 24.25], [-8.59, 1.42, 24.25], [-7.01, 0.51, 25.41], [-7.93, 3.36, 25.43], [-5.26, 4.63, 26.62], [-9.66, 1.78, 26.59], [-8.66, 3.57, 27.36], [-6.21, 0.75, 27.26], [-7.71, 5.06, 27.87], [-7.33, 2.15, 27.85], [-5.37, 0.48, 28.99], [-9.57, 3.19, 29.02], [-8.88, 1.08, 29.89], [-2.24, 0.84, 48.73], [-5.63, 0.84, 48.16], [-0.45, 3.68, 48.07], [-6.42, 2.38, 47.69], [-3.73, 0.84, 47.88], [-6.42, 4.98, 47.7], [-1.5, 5.22, 47.89], [-8.7, 3.69, 47.69], [-1.5, 2.15, 47.89], [-8.9, 0.84, 47.61], [-3.86, 3.68, 47.6], [-3.12, 2.33, 46.63], [-0.45, 0.84, 46.62], [-3.12, 5.04, 46.63], [-7.99, 5.11, 46.79], [-5.57, 3.68, 46.79], [-7.99, 2.26, 46.78], [-2.22, 0.85, 45.81], [-7.19, 3.68, 45.71], [-4.6, 4.97, 45.53], [-7.42, 0.84, 45.55], [-4.6, 2.4, 45.53], [-9.64, 2.11, 45.53], [-2.38, 3.69, 45.55], [-9.64, 5.26, 45.53], [-5.62, 0.85, 44.93], [-0.54, 3.69, 44.89], [-8.85, 0.85, 44.35], [-3.93, 3.69, 44.32], [-2.23, 0.84, 43.79], [-7.22, 3.68, 43.81], [-3.16, 2.42, 43.1], [-0.4, 0.85, 43.1], [-3.17, 4.94, 43.1], [-8.14, 5.26, 43.1], [-5.38, 3.69, 43.1], [-8.15, 2.1, 43.1], [-5.56, 0.85, 42.97], [-0.58, 3.69, 42.97], [-9.71, 2.27, 42.01], [-7.22, 0.85, 42.01], [-9.71, 5.11, 42.01], [-4.73, 5.11, 42.01], [-2.24, 3.69, 42.01], [-4.73, 2.27, 42.01], [-8.88, 0.84, 41.04], [-3.9, 3.68, 41.04], [-1.33, 4.95, 40.91], [-4.09, 0.84, 40.91], [-1.32, 2.43, 40.91], [-6.31, 2.11, 40.91], [-9.07, 3.68, 40.91], [-6.3, 5.27, 40.91], [-2.25, 0.85, 40.26], [-7.23, 3.69, 40.26], [-5.56, 0.85, 39.68], [-0.58, 3.69, 39.68], [-8.88, 0.84, 39.1], [-3.9, 3.68, 39.1], [-9.8, 2.42, 38.45], [-7.04, 0.85, 38.45], [-9.81, 4.94, 38.45], [-4.82, 5.26, 38.45], [-2.06, 3.69, 38.45], [-4.83, 2.1, 38.45], [-2.24, 0.85, 38.32], [-7.22, 3.69, 38.32], [-6.39, 2.27, 37.35], [-3.9, 0.85, 37.36], [-6.39, 5.11, 37.35], [-1.41, 5.11, 37.35], [-8.88, 3.69, 37.36], [-1.41, 2.27, 37.35], [-5.56, 0.84, 36.39], [-0.58, 3.68, 36.39], [-7.97, 4.95, 36.26], [-0.77, 0.84, 36.26], [-7.96, 2.43, 36.26], [-2.99, 2.11, 36.26], [-5.75, 3.68, 36.26], [-2.98, 5.27, 36.26], [-8.88, 0.85, 35.58], [-3.91, 3.69, 35.6], [-2.23, 0.84, 35.04], [-7.24, 3.7, 35.04], [-5.57, 0.85, 34.45], [-0.57, 3.68, 34.44], [-6.5, 2.42, 33.86], [-3.72, 0.83, 33.83], [-6.49, 4.95, 33.83], [-1.51, 5.25, 33.79], [-8.71, 3.7, 33.82], [-1.52, 2.11, 33.8], [-8.92, 0.85, 33.64], [-3.89, 3.68, 33.62], [-3.07, 2.22, 32.74], [-0.59, 0.85, 32.66], [-3.06, 5.13, 32.72], [-8.07, 5.09, 32.65], [-5.66, 3.67, 32.75], [-8.06, 2.3, 32.7], [-2.27, 0.85, 31.74], [-7.22, 3.68, 31.76], [-4.67, 4.97, 31.6], [-7.36, 0.87, 31.71], [-4.68, 2.34, 31.65], [-9.69, 2.19, 31.62], [-2.44, 3.69, 31.43], [-9.65, 5.27, 31.57], [-5.69, 0.81, 30.88], [-0.53, 3.77, 30.71], [-4.04, 3.64, 30.63]], "relaxed_positions_A": [[-1.4, 4.16, 7.27], [-4.69, 5.04, 7.98], [-0.61, 2.34, 7.84], [-2.52, 0.7, 9.04], [-2.39, 3.71, 9.06], [-1.27, 1.89, 9.61], [-3.86, 4.85, 9.72], [-5.0, 0.7, 10.39], [-9.89, 3.49, 10.36], [-2.94, 5.19, 11.48], [-2.09, 2.36, 11.38], [-1.37, 4.26, 12.57], [-3.61, 1.42, 12.57], [-2.07, 0.47, 13.73], [-2.91, 3.31, 13.73], [-0.02, 4.88, 14.82], [-4.96, 2.04, 14.82], [-3.73, 3.7, 15.49], [-1.24, 0.86, 15.49], [-2.47, 4.88, 16.16], [-2.51, 2.04, 16.16], [-0.42, 0.47, 17.26], [-4.56, 3.31, 17.26], [-1.12, 4.26, 18.41], [-3.86, 1.42, 18.41], [-4.56, 5.21, 19.56], [-0.42, 2.37, 19.56], [-2.51, 0.8, 20.66], [-2.47, 3.64, 20.66], [-1.24, 1.98, 21.33], [-3.73, 4.82, 21.33], [-4.96, 0.8, 22.0], [-0.02, 3.64, 22.0], [-2.91, 5.21, 23.09], [-2.07, 2.37, 23.09], [-1.37, 4.26, 24.25], [-3.61, 1.42, 24.25], [-1.95, 0.54, 25.3], [-2.99, 3.39, 25.36], [-0.21, 4.59, 26.55], [-4.83, 1.84, 26.56], [-3.81, 3.55, 27.13], [-1.02, 0.59, 27.03], [-2.78, 5.05, 27.69], [-2.35, 2.04, 27.62], [-0.82, 0.37, 28.99], [-4.2, 3.16, 29.03], [-3.06, 0.9, 29.29], [-6.38, 4.16, 7.27], [-9.67, 5.04, 7.98], [-5.59, 2.34, 7.84], [-7.5, 0.7, 9.04], [-7.37, 3.71, 9.06], [-6.25, 1.89, 9.61], [-8.84, 4.85, 9.72], [-0.02, 0.7, 10.39], [-4.91, 3.49, 10.36], [-7.92, 5.19, 11.48], [-7.07, 2.36, 11.38], [-6.35, 4.26, 12.57], [-8.59, 1.42, 12.57], [-7.05, 0.47, 13.73], [-7.89, 3.31, 13.73], [-5.0, 4.88, 14.82], [-9.93, 2.04, 14.82], [-8.71, 3.7, 15.49], [-6.22, 0.86, 15.49], [-7.44, 4.88, 16.16], [-7.49, 2.04, 16.16], [-5.4, 0.47, 17.26], [-9.54, 3.31, 17.26], [-6.1, 4.26, 18.41], [-8.84, 1.42, 18.41], [-9.54, 5.21, 19.56], [-5.4, 2.37, 19.56], [-7.49, 0.8, 20.66], [-7.44, 3.64, 20.66], [-6.22, 1.98, 21.33], [-8.71, 4.82, 21.33], [-9.93, 0.8, 22.0], [-5.0, 3.64, 22.0], [-7.89, 5.21, 23.09], [-7.05, 2.37, 23.09], [-6.35, 4.26, 24.25], [-8.59, 1.42, 24.25], [-7.01, 0.51, 25.4], [-7.93, 3.36, 25.43], [-5.26, 4.62, 26.63], [-9.66, 1.77, 26.6], [-8.65, 3.55, 27.37], [-6.21, 0.72, 27.26], [-7.71, 5.05, 27.86], [-7.32, 2.13, 27.84], [-5.37, 0.48, 29.0], [-9.57, 3.2, 29.02], [-8.89, 1.06, 29.9], [-2.25, 0.84, 48.75], [-5.64, 0.84, 48.17], [-0.46, 3.69, 48.09], [-6.42, 2.38, 47.71], [-3.74, 0.84, 47.89], [-6.42, 4.99, 47.71], [-1.51, 5.22, 47.9], [-8.7, 3.69, 47.7], [-1.51, 2.15, 47.91], [-8.91, 0.85, 47.63], [-3.87, 3.69, 47.61], [-3.13, 2.33, 46.64], [-0.46, 0.85, 46.63], [-3.13, 5.04, 46.64], [-8.0, 5.11, 46.8], [-5.58, 3.69, 46.8], [-8.0, 2.26, 46.8], [-2.23, 0.85, 45.83], [-7.19, 3.68, 45.73], [-4.61, 4.97, 45.54], [-7.43, 0.85, 45.56], [-4.61, 2.4, 45.54], [-9.65, 2.11, 45.55], [-2.39, 3.69, 45.57], [-9.65, 5.26, 45.55], [-5.62, 0.85, 44.94], [-0.54, 3.69, 44.9], [-8.86, 0.85, 44.37], [-3.94, 3.69, 44.34], [-2.24, 0.84, 43.81], [-7.23, 3.68, 43.83], [-3.17, 2.42, 43.12], [-0.41, 0.85, 43.12], [-3.18, 4.95, 43.12], [-8.15, 5.27, 43.12], [-5.39, 3.69, 43.12], [-8.15, 2.11, 43.12], [-5.57, 0.85, 42.98], [-0.59, 3.69, 42.98], [-9.72, 2.27, 42.02], [-7.23, 0.85, 42.02], [-9.72, 5.11, 42.02], [-4.74, 5.11, 42.02], [-2.25, 3.69, 42.02], [-4.74, 2.27, 42.02], [-8.89, 0.85, 41.06], [-3.91, 3.69, 41.06], [-1.33, 4.95, 40.92], [-4.09, 0.84, 40.92], [-1.33, 2.43, 40.92], [-6.31, 2.11, 40.92], [-9.07, 3.69, 40.92], [-6.31, 5.27, 40.92], [-2.26, 0.85, 40.28], [-7.24, 3.69, 40.28], [-5.57, 0.85, 39.69], [-0.59, 3.69, 39.69], [-8.88, 0.85, 39.11], [-3.9, 3.69, 39.11], [-9.81, 2.42, 38.46], [-7.05, 0.85, 38.47], [-9.81, 4.95, 38.47], [-4.83, 5.27, 38.46], [-2.07, 3.69, 38.47], [-4.83, 2.11, 38.47], [-2.25, 0.85, 38.33], [-7.23, 3.69, 38.33], [-6.4, 2.27, 37.37], [-3.91, 0.85, 37.37], [-6.4, 5.11, 37.37], [-1.42, 5.11, 37.37], [-8.89, 3.69, 37.37], [-1.42, 2.27, 37.37], [-5.57, 0.85, 36.41], [-0.59, 3.69, 36.41], [-7.97, 4.95, 36.27], [-0.77, 0.84, 36.27], [-7.96, 2.43, 36.27], [-2.99, 2.11, 36.27], [-5.75, 3.69, 36.27], [-2.99, 5.27, 36.27], [-8.89, 0.85, 35.59], [-3.92, 3.69, 35.61], [-2.24, 0.84, 35.05], [-7.25, 3.7, 35.05], [-5.58, 0.85, 34.47], [-0.58, 3.69, 34.46], [-6.51, 2.43, 33.87], [-3.73, 0.83, 33.84], [-6.5, 4.95, 33.85], [-1.52, 5.26, 33.79], [-8.71, 3.7, 33.83], [-1.53, 2.11, 33.81], [-8.93, 0.85, 33.65], [-3.9, 3.68, 33.63], [-3.07, 2.23, 32.75], [-0.6, 0.85, 32.66], [-3.06, 5.13, 32.72], [-8.07, 5.09, 32.66], [-5.66, 3.68, 32.77], [-8.07, 2.3, 32.71], [-2.28, 0.85, 31.74], [-7.23, 3.68, 31.77], [-4.67, 4.97, 31.61], [-7.36, 0.87, 31.72], [-4.69, 2.35, 31.67], [-9.7, 2.19, 31.62], [-2.45, 3.69, 31.45], [-9.65, 5.27, 31.57], [-5.7, 0.81, 30.89], [-0.54, 3.77, 30.72], [-4.05, 3.64, 30.64]], "largest_force_eV_per_A": 0.072}, "notes_on_the_results": {"warnings": ["BiNbO₄'s bare levels, and so the dipole, are those of its partly filled plane, and may be far from a real surface's. So may the line-up, where the crystals hardly bond.", "Alone, the slab of ZnAl₂O₄ carries a field, by which its bare levels were moved 0.22 eV.", "Alone, the slab of ZnAl₂O₄ has states deep in its gap, as a face that isn't fully reconstructed does. Its bare levels, the dipole and the work may therefore be far from a real surface's, and so may the line-up where the crystals hardly bond.", "The joined cell has rearranged, moving an atom of Bi in BiNbO₄ by 1.2 Å, and another search could end elsewhere.", "Alone, the slab of ZnAl₂O₄ has rearranged, moving an atom of O by 3.1 Å. Its bare levels are that slab's, and the work is measured against it.", "The joined cell is the search's own, and wasn't started again from the lower bare film, so it may not be the lowest. A lower one would have a higher work, and could have another line-up and dipole.", "The comparison with measurements had each search's own bare slabs and joined cell, so it doesn't test a work that is found this way.", "The comparison with measurements had no search of the whole zone, and took every spin–orbit shift from r²SCAN, so it doesn't test how the edges of BiNbO₄ are found here."]}, "run_times": ["structure search with the learned potential PET-MAD and D3 (208 atoms): 613 s on 16 vCPUs (AMD EPYC).", "r²SCAN+rVV10 potentials and edges of a bulk crystal in our DFT code, 2 runs (14 to 24 atoms): 6 to 7 s each on 16 vCPUs (AMD EPYC).", "HSE06 band edges of a bulk crystal in our DFT code (24 atoms): 8 s on 60 vCPUs (AMD EPYC).", "HSE06 band edges of a bulk crystal in our DFT code (14 atoms): 9 s on 16 vCPUs (AMD EPYC).", "r²SCAN+rVV10 relaxation of a slab in our DFT code, 3 runs (96 to 208 atoms): 104 to 786 s each on 16 vCPUs (Intel Xeon).", "r²SCAN+rVV10 single point of a slab in our DFT code, 3 runs (96 to 208 atoms): 44 to 178 s each on 16 vCPUs (Intel Xeon).", "r²SCAN+rVV10 relaxation of the film that starts from the table's slab in our DFT code (112 atoms): 195 s on 16 vCPUs (Intel Xeon).", "r²SCAN+rVV10 single point of the film that starts from the table's slab in our DFT code (112 atoms): 105 s on 16 vCPUs (Intel Xeon).", "HSE06 band edges of BiNbO₄, at listed points and over the zone, in our DFT code (24 atoms): 23 s on 16 vCPUs (Intel Xeon).", "HSE06 band edges of BiNbO₄ over the zone, without and with spin–orbit coupling, each started from r²SCAN, in our DFT code (24 atoms): 399 s on 16 vCPUs (Intel Xeon).", "HSE06 band edges of ZnAl₂O₄, at listed points and over the zone, in our DFT code (14 atoms): 14 s on 16 vCPUs (Intel Xeon)."]}